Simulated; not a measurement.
{"series": "Pairs of Mg on a site of Ga with a defect on a site of Ga in zinc-blende GaP, at the charge 0", "what_changes": "the partner", "about": "These values are gathered from the members' own records, and the series may have further members that aren't given here. A pair of members is compared in the methods that have both. The methods disagree on it if two put it in opposite orders, each by more than any stated margin, and it's otherwise too close to tell if one is within that margin. Signs are counted likewise. A percentage is null where the mean size is within the margin. Agreement between methods doesn't show that they're right.", "quantities": [{"quantity": "the relaxation volume, in Å³", "methods_and_checks": ["Plane-wave PAW DFT, from supercells' stresses, with each method on its own lattice. Against measurements, and as a share of their mean size, HSE06 missed the volumes of 12 dopants in Si, Ge, GaAs and diamond by 20% on average, the pressure shifts of 16 levels in Si, Ge, GaAs and InP by 19%, and the traceless dipoles of 6 defects in Si and diamond by 26%, with every clear sign right. Most of those levels' shifts are largely the band's own. No other host was checked, and so no oxide or nitride."], "members": [{"member": "Cd on a site of Ga", "HSE06": 15.7, "DD-r²SCAN": 15.9, "r²SCAN": 16.0}, {"member": "Si on a site of Ga", "HSE06": 2.6, "DD-r²SCAN": 3.4, "r²SCAN": 3.5}], "agreement": {"margin": 0.7, "all methods": {"on_each_member's_sign": {"agree": 2, "disagree": 0}, "on_each_pair's_order": {"agree": 1, "disagree": 0}}, "DD-r²SCAN against HSE06": {"on_each_member's_sign": {"agree": 2, "disagree": 0}, "on_each_pair's_order": {"agree": 1, "disagree": 0}, "mean_difference": 0.5, "mean_absolute_difference_as_percent_of_the_mean_size": 5.5, "mean_absolute_difference_in_changes_between_members_as_percent_of_their_mean_size": 4.6}, "r²SCAN against HSE06": {"on_each_member's_sign": {"agree": 2, "disagree": 0}, "on_each_pair's_order": {"agree": 1, "disagree": 0}, "mean_difference": 0.6, "mean_absolute_difference_as_percent_of_the_mean_size": 6.6, "mean_absolute_difference_in_changes_between_members_as_percent_of_their_mean_size": 4.6}}}]}